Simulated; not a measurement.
{"property": "how strain changes a point defect's energies", "host": "zircon-type HfSiO4", "formula": "HfSiO4", "defect": "Ti on a site of Hf paired with a vacancy of O", "symbol": "Ti_Hf–v_O", "method": "Plane-wave PAW DFT, in a supercell of 180 sites with one k-point away from Γ, Gaussian smearing of 0.01 eV and no symmetry, at 0 K and without vibrations, dispersion or spin–orbit coupling. Each charge starts from its own lowest site, structure and spin, which a search of many sites, rebonded shapes and random moves had found in r²SCAN and HSE06, without strain and with an older build. HSE06 relaxed the atoms to 0.005 eV/Å without strain, and to 0.01 at each strain of the series. DD-r²SCAN and r²SCAN each moved the atoms again, without strain. Each method has its own lattice and elastic constants, and its cutoff's middle is 510 eV in HSE06, 570 eV in DD-r²SCAN and 570 eV in r²SCAN. DD-r²SCAN is a dielectric-dependent global hybrid on r²SCAN, whose 26.9% of exact exchange is the inverse of r²SCAN's optical permittivity. Each relaxed cell was searched for lower electronic states, with an open shell's net spin held. A strained one starts from the unstrained structure and magnetic order, so another form may come lower under strain. Dipoles come from the stress less the perfect supercell's, averaged over the defect's own symmetry. Charged formation energies have Kumagai and Oba's correction, with r²SCAN's static permittivity and its slope in the strain. Their dipoles take the band edge's own slope, in place of the program's estimated offset.", "known_error": "Against measurements, and as a share of their mean size, HSE06 missed the volumes of 12 dopants in Si, Ge, GaAs and diamond by 20% on average, the pressure shifts of 16 levels in Si, Ge, GaAs and InP by 19%, and the traceless dipoles of 6 defects in Si and diamond by 26%, with every clear sign right. Most of those levels' shifts are largely the band's own. No other host was checked, and so no oxide or nitride.", "definitions": "Strain and stress are positive in tension. The conventional cell's a lies along x and its b in the plane of x and y, and tensors are listed as xx, yy, zz, yz, xz and xy. The elastic dipole is minus the formation energy's slope in the strain, with the atoms' chemical potentials fixed. The relaxation volume is that energy's slope in the pressure, where 1 Å³ is 6.24 meV/GPa. It's the crystal's change of volume at a fixed number of sites. An atom's listed neighbours are only its nearest, and may leave out bonds that are over about a tenth longer. So these volumes and the series leave out the new site that a vacancy's atom may take elsewhere, which its formation volume and enthalpy would include. A charged defect's values depend on where its electrons go, and have the Fermi level tied to the valence band's top unless they name the conduction band. Where a strain splits either edge, dipoles and slopes take its mean, while the series takes the highest valence state and the lowest conduction one. Under biaxial strain the crystal is a film on the named plane with a free face, and under uniaxial stress a bar along the named direction with free sides, both by linear elasticity. Slopes are for the printed orientation under each equivalent plane or direction. The series takes at each sign the one that lowers the energy most, as if the defect could turn. Each charge is oriented and turned by itself, so the difference of two charges' printed slopes needn't be a level's. The values hold only for the printed form and its copies under the host's symmetry. Any form on an unlike site or along an unlike bond wasn't strained, though it can lie close in energy and have slopes of the other sign.", "notes": ["By the search it can also take the charge -3, -2 and -1, at which it wasn't strained.", "All the methods share a supercell and k-point that needn't have the host's symmetry. Where an unpaired electron has nearly equal orbitals to choose from, that can pick one or turn the dipole.", "At a biaxial strain of +2% in HSE06, the charge 0 may have changed its form, as an atom moved 0.20 Å, its spin moved and its energy is 86 meV lower than the stresses account for.", "At a biaxial strain of +2% in HSE06, the search took the charge 0 to another electronic state, 0.02 eV lower."], "host_crystal": {"space_group": "I4_1/amd", "a_b_c_Å": {"HSE06": [6.591, 6.591, 5.958], "DD-r²SCAN": [6.552, 6.552, 5.937], "r²SCAN": [6.581, 6.581, 5.971]}, "volume_per_atom_Å3": {"HSE06": 10.78, "DD-r²SCAN": 10.62, "r²SCAN": 10.78}, "bulk_modulus_GPa": {"HSE06": 231, "DD-r²SCAN": 248, "r²SCAN": 235}, "elastic_constants_in_HSE06_GPa": {"C11": 438, "C12": 66, "C13": 155, "C33": 507, "C44": 116, "C66": 53}, "band_gap_eV": {"HSE06": 7.24, "DD-r²SCAN": 8.67, "r²SCAN": 5.99}, "gap_under_pressure_meV_per_GPa": {"HSE06": 24.6, "DD-r²SCAN": 24.3, "r²SCAN": 24.8}, "dipole_to_add_per_unit_charge_for_the_conduction_band_in_HSE06_eV": [5.8, 5.8, 5.3, 0.0, 0.0, 0.0]}, "states": [{"charge": 2, "net_spin_μB": 0, "structure_in_HSE06": {"point_group_within_0.1_Å": "m", "in_words": "One Ti has 1 O at 1.84 Å, 5 O at 2.04 to 2.15 Å and 1 O at 2.33 Å, and lies 0.30 Å from a site of Hf, which in the perfect crystal has 8 neighbours at a mean 2.19 Å. A site of O, which in the perfect crystal has 3 neighbours at a mean 2.00 Å, is empty, with 1 Hf at 2.38 Å, 1 Ti at 2.41 Å and 1 Si at 2.48 Å from its middle. The host's other largest moves are Si by 0.86 Å and O by 0.76 Å.", "nearest_atoms_Å": ["Ti 0.00 1.19 0.20", "O 0.00 2.98 -0.21", "O 1.98 0.94 0.63", "O -1.98 0.92 0.63", "O -0.01 2.09 2.05", "O 1.17 0.89 -1.58", "O -1.17 0.88 -1.59", "O 0.00 -0.36 1.93", "Hf 0.00 -2.49 1.80", "Si -0.01 -3.11 -1.77", "O 0.00 -4.21 -3.13"]}, "Bader_charges_and_volumes_in_HSE06": "Ti +2.48 e and 7.7 Å³; the perfect host's Hf +2.85 e and 9.4 Å³; the perfect host's O -1.54 e and 13.1 Å³; the perfect host's Si +3.30 e and 2.8 Å³", "elastic_dipole_eV": {"HSE06": [-14.7, 6.1, -5.5, -2.3, 0.0, 0.0], "DD-r²SCAN": [-15.5, 5.8, -6.5, -2.5, 0.0, 0.0], "r²SCAN": [-14.0, 5.7, -5.4, -2.3, 0.0, 0.0]}, "relaxation_volume_Å3": {"HSE06": -3.2, "DD-r²SCAN": -3.3, "r²SCAN": -3.0}, "relaxation_volume_with_the_Fermi_level_at_the_conduction_band_Å3": {"HSE06": 4.7, "DD-r²SCAN": 4.4, "r²SCAN": 4.9}, "slopes_of_the_formation_energy": {"meV_per_%_of_biaxial_strain": {"(0 0 1)": {"HSE06": 52, "DD-r²SCAN": 57, "r²SCAN": 49}}, "meV_per_%_of_strain_under_uniaxial_stress": {"[1 0 0]": {"HSE06": 134, "DD-r²SCAN": 139, "r²SCAN": 127}, "[0 1 0]": {"HSE06": -84, "DD-r²SCAN": -85, "r²SCAN": -81}}}}, {"charge": 1, "net_spin_μB": 1, "structure_in_HSE06": {"point_group_within_0.04_Å": "m", "in_words": "One Ti has 6 O at 2.02 to 2.20 Å and 1 Si at 2.84 Å, and lies 0.20 Å from a site of Hf, which in the perfect crystal has 8 neighbours at a mean 2.19 Å. A site of O, which in the perfect crystal has 3 neighbours at a mean 2.00 Å, is empty, with 1 Hf at 2.28 Å, 1 Ti at 2.45 Å and 1 Si at 2.51 Å from its middle. The host's other largest moves are Si by 0.89 Å and O by 0.73 Å. The largest moments, in μB, are 0.90 on Ti.", "nearest_atoms_Å": ["Ti 0.00 -0.66 1.03", "O 0.00 -2.67 1.27", "O 1.98 -0.54 0.45", "O -1.99 -0.55 0.45", "O -1.21 -0.55 2.80", "O 1.22 -0.54 2.81", "O 0.00 1.53 1.11", "Hf 0.00 2.89 -0.60", "Si 0.00 -1.28 -2.62", "Si 0.00 -0.55 3.87", "O 0.00 -2.38 -3.99"]}, "Bader_charges_and_volumes_in_HSE06": "Ti +2.16 e and 9.1 Å³", "elastic_dipole_eV": {"HSE06": [-9.0, 8.6, 0.7, -0.5, 0.0, 0.0], "DD-r²SCAN": [-9.4, 8.3, 0.1, -0.8, 0.0, 0.0], "r²SCAN": [-8.9, 6.9, -0.6, -0.3, 0.0, 0.0]}, "relaxation_volume_Å3": {"HSE06": 0.0, "DD-r²SCAN": -0.3, "r²SCAN": -0.6}, "relaxation_volume_with_the_Fermi_level_at_the_conduction_band_Å3": {"HSE06": 3.9, "DD-r²SCAN": 3.6, "r²SCAN": 3.4}, "slopes_of_the_formation_energy": {"meV_per_%_of_biaxial_strain": {"(0 0 1)": {"HSE06": 9, "DD-r²SCAN": 11, "r²SCAN": 16}}, "meV_per_%_of_strain_under_uniaxial_stress": {"[1 0 0]": {"HSE06": 97, "DD-r²SCAN": 98, "r²SCAN": 91}, "[0 1 0]": {"HSE06": -88, "DD-r²SCAN": -88, "r²SCAN": -75}}}}, {"charge": 0, "net_spin_μB": 0, "structure_in_HSE06": {"point_group_within_0.1_Å": "m", "in_words": "One Ti has 7 O at 2.02 to 2.23 Å and 1 Si at 2.84 Å, and lies on a site of Hf, which in the perfect crystal has 8 neighbours at a mean 2.19 Å. A site of O, which in the perfect crystal has 3 neighbours at a mean 2.00 Å, is empty, with 1 Si at 1.40 Å, 1 Hf at 2.10 Å and 1 Ti at 2.27 Å from its middle.", "nearest_atoms_Å": ["Ti 0.00 0.63 -0.95", "Si 0.00 0.40 1.89", "O 0.00 2.60 -1.37", "O -2.00 0.57 -0.53", "O 2.00 0.56 -0.53", "O 0.00 -1.40 -1.27", "Hf 0.00 -2.69 0.54", "O 0.00 1.71 0.88", "O 1.20 0.58 -2.83", "O -1.20 0.58 -2.83"]}, "Bader_charges_and_volumes_in_HSE06": "Ti +2.39 e and 7.5 Å³", "elastic_dipole_eV": {"HSE06": [-12.9, -14.5, -16.3, -2.1, 0.0, 0.0], "DD-r²SCAN": [-13.5, -15.7, -17.0, -2.3, 0.0, 0.0], "r²SCAN": [-12.1, -14.0, -15.2, -2.2, 0.0, 0.0]}, "relaxation_volume_Å3": {"HSE06": -9.9, "DD-r²SCAN": -9.8, "r²SCAN": -9.2}, "slopes_of_the_formation_energy": {"meV_per_%_of_biaxial_strain": {"(0 0 1)": {"HSE06": 174, "DD-r²SCAN": 189, "r²SCAN": 166}}, "meV_per_%_of_strain_under_uniaxial_stress": {"[1 0 0]": {"HSE06": 74, "DD-r²SCAN": 78, "r²SCAN": 69}, "[0 1 0]": {"HSE06": 91, "DD-r²SCAN": 101, "r²SCAN": 89}}}}], "levels": [{"transition": "(+2/+1)", "notes": ["These charges' lowest forms are different centres, on unlike sites, along unlike axes or with their parts exchanged. So this level and its shifts hold only if the defect can move from one to the other."], "above_the_valence_band_eV": {"HSE06": 2.94, "DD-r²SCAN": 3.47, "r²SCAN": 2.5}, "growth_of_its_distance_from_the_valence_band_meV_per_GPa": {"HSE06": 19, "DD-r²SCAN": 19, "r²SCAN": 15}, "growth_of_its_distance_from_the_conduction_band_meV_per_GPa": {"HSE06": 5, "DD-r²SCAN": 5, "r²SCAN": 10}}, {"transition": "(+1/0)", "above_the_valence_band_eV": {"HSE06": 3.83, "DD-r²SCAN": 4.73, "r²SCAN": 2.41}, "growth_of_its_distance_from_the_valence_band_meV_per_GPa": {"HSE06": -61, "DD-r²SCAN": -60, "r²SCAN": -54}, "growth_of_its_distance_from_the_conduction_band_meV_per_GPa": {"HSE06": 86, "DD-r²SCAN": 84, "r²SCAN": 79}}], "agreement_of_the_methods": "Each of the defect's volumes and slopes has 3 methods. Of the 17 that aren't close to zero, they agree on every sign, and their range is a median 12% of the largest size. They agree on the order of the charges' volumes.", "series_in_HSE06": {"hydrostatic_pressure": {"volume_change_%": [-1.5, 0.0, 1.5], "pressure_GPa": [3.61, 0.0, -3.33], "band_gap_eV": [7.323, 7.238, 7.152], "charge_+2": {"change_in_formation_energy_meV": [-78, 0, 59], "the_same_at_the_conduction_band_meV": [91, 0, -113], "mean_distance_from_Ti_to_its_3_nearest_O_Å": [1.963, 1.975, 1.987], "mean_distance_from_an_empty_site_of_O_to_its_neighbours_Å": [2.399, 2.423, 2.447]}, "charge_+1": {"change_in_formation_energy_meV": [-13, 0, -11], "the_same_at_the_conduction_band_meV": [71, 0, -97], "mean_distance_from_Ti_to_its_6_nearest_O_Å": [2.096, 2.11, 2.124], "mean_distance_from_an_empty_site_of_O_to_its_neighbours_Å": [2.384, 2.412, 2.44]}, "charge_0": {"change_in_formation_energy_meV": [-228, 0, 200], "mean_distance_from_Ti_to_its_7_nearest_O_Å": [2.09, 2.107, 2.125], "mean_distance_from_an_empty_site_of_O_to_its_neighbours_Å": [1.9, 1.924, 1.949]}, "(+2/+1)_between_different_centres_above_the_valence_band_eV": [3.006, 2.941, 2.87], "(+1/0)_above_the_valence_band_eV": [3.618, 3.833, 4.044]}, "biaxial_strain_on_(0 0 1)": {"strain_%": [-2.0, -1.0, 0.0, 1.0, 2.0], "stress_GPa": [-9.11, -4.33, 0.0, 3.88, 7.31], "volume_change_per_unit_strain": 1.39, "band_gap_eV": [7.374, 7.32, 7.238, 7.15, 7.062], "rise_of_the_valence_top_beyond_its_mean_slope_meV": [-2, 1, 0, 5, 11], "charge_+2": {"change_in_formation_energy_meV": [-175, -64, 0, 46, 66], "the_same_at_the_conduction_band_meV": [97, 99, 0, -131, -287], "mean_distance_from_Ti_to_its_3_nearest_O_Å": [1.923, 1.948, 1.975, 2.005, 2.037], "mean_distance_from_an_empty_site_of_O_to_its_neighbours_Å": [2.388, 2.406, 2.423, 2.438, 2.451]}, "charge_+1": {"change_in_formation_energy_meV": [-93, -25, 0, -4, -40], "the_same_at_the_conduction_band_meV": [42, 57, 0, -93, -217], "mean_distance_from_Ti_to_its_6_nearest_O_Å": [2.074, 2.091, 2.11, 2.13, 2.153], "mean_distance_from_an_empty_site_of_O_to_its_neighbours_Å": [2.373, 2.393, 2.412, 2.432, 2.451]}, "charge_0": {"change_in_formation_energy_meV": [-466, -203, 0, 144, 116], "mean_distance_from_Ti_to_its_7_nearest_O_Å": [2.073, 2.09, 2.107, 2.126, 2.168], "mean_distance_from_an_empty_site_of_O_to_its_neighbours_Å": [1.883, 1.902, 1.924, 1.949, 2.088]}, "(+2/+1)_between_different_centres_above_the_valence_band_eV": [3.022, 2.981, 2.941, 2.891, 2.835], "(+1/0)_above_the_valence_band_eV": [3.46, 3.654, 3.833, 3.982, 3.989]}, "uniaxial_stress_along_[1 0 0]_unless_another_is_named": {"strain_%": [-1.0, 0.0, 1.0], "stress_GPa": [-4.05, 0.0, 3.74], "volume_change_per_unit_strain": 0.66, "band_gap_eV": [7.277, 7.238, 7.197], "charge_+2": {"direction": ["[1 0 0]", null, "[0 1 0]"], "change_in_formation_energy_meV": [-142, 0, -92], "the_same_at_the_conduction_band_meV": [-64, 0, -175], "mean_distance_from_Ti_to_its_3_nearest_O_Å": [1.954, 1.975, 1.98], "mean_distance_from_an_empty_site_of_O_to_its_neighbours_Å": [2.434, 2.423, 2.449]}, "charge_+1": {"direction": ["[1 0 0]", null, "[0 1 0]"], "change_in_formation_energy_meV": [-103, 0, -102], "the_same_at_the_conduction_band_meV": [-64, 0, -143], "mean_distance_from_Ti_to_its_6_nearest_O_Å": [2.101, 2.11, 2.12], "mean_distance_from_an_empty_site_of_O_to_its_neighbours_Å": [2.423, 2.412, 2.442]}, "charge_0": {"direction": ["[0 1 0]", null, "[1 0 0]"], "change_in_formation_energy_meV": [-108, 0, 67], "mean_distance_from_Ti_to_its_7_nearest_O_Å": [2.097, 2.107, 2.114], "mean_distance_from_an_empty_site_of_O_to_its_neighbours_Å": [1.902, 1.924, 1.922]}, "(+2/+1)_between_different_centres_above_the_valence_band_eV": [2.979, 2.941, 2.931], "(+1/0)_above_the_valence_band_eV": [3.828, 3.833, 4.002]}}, "run_times": ["HSE06 relaxation and search for lower states of the perfect supercell, in the DFT code (180 atoms): 38 s on one H200.", "HSE06 relaxation and search for lower states, in the DFT code, 4 runs (179 atoms): 41 to 73 s each on one H100.", "HSE06 relaxations and searches for lower states under strain of the perfect supercell, in the DFT code, 4 runs (180 atoms): 69 to 143 s each on one H200.", "HSE06 relaxations and searches for lower states under strain, in the DFT code, 3 runs (179 atoms): 292 to 534 s each on one H100.", "DD-r²SCAN relaxation and search for lower states of the perfect supercell, in the DFT code (180 atoms): 55 s on one H200.", "DD-r²SCAN relaxation and search for lower states, in the DFT code, 3 runs (179 atoms): 73 to 156 s each on one H100.", "r²SCAN relaxation and search for lower states of the perfect supercell, in the DFT code (180 atoms): 201 s on 16 vCPUs (AMD EPYC).", "r²SCAN relaxation and search for lower states, in the DFT code, 3 runs (179 atoms): 272 to 551 s each on 16 vCPUs (AMD EPYC 9755)."]}